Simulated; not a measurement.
{"series": "Diffusion of O as an interstitial along interfaces of NiSi (MnP type)", "what_changes": "the liner or cap", "about": "These values are gathered from the members' own records, and the series may have further members that aren't given here. A pair of members is compared in the methods that have both. The methods disagree on it if two put it in opposite orders, each by more than any stated margin, and it's otherwise too close to tell if one is within that margin. Signs are counted likewise. A percentage is null where the mean size is within the margin. Agreement between methods doesn't show that they're right.", "quantities": [{"quantity": "migration barrier in the easiest direction, in eV", "methods_and_checks": [{"for": ["coincidence interface of Pnma NiSi(010) with Ta-terminated WC-type TaN(0001)"], "about": "r²SCAN forms and saddles in the DFT code, from a learned potential's search, with the other methods as single points on those structures, scaled to their own lattices. They're at 0 K, with one defect in a small periodic cell. Each migration barrier counts from the lowest state in its own cell, so an interface that binds the mover can have a higher one than the crystal and still carry more. A migration barrier leaves out the cost of forming the defect. Antisites weren't sought beside a guest, while one of the host's own defects stands for any small group that was found with that atom less or more. Guests weren't tried inside the liner or cap. This sort missed its lab check, of activation energies along wires' interfaces. Differences between liners or caps were off by 0.39 eV, or 128% of their measured size. Real liners and caps are often amorphous, and ours are crystals."}, {"for": ["coincidence interface of Pnma NiSi(010) with two sheets of graphene"], "about": "r²SCAN+rVV10 forms and saddles in the DFT code, from a learned potential's search, with the other methods as single points on those structures, scaled to their own lattices. They're at 0 K, with one defect in a small periodic cell. Each migration barrier counts from the lowest state in its own cell, so an interface that binds the mover can have a higher one than the crystal and still carry more. A migration barrier leaves out the cost of forming the defect. Antisites weren't sought beside a guest, while one of the host's own defects stands for any small group that was found with that atom less or more. Guests weren't tried inside the liner or cap. This sort missed its lab check, of activation energies along wires' interfaces. Differences between liners or caps were off by 0.39 eV, or 128% of their measured size. Real liners and caps are often amorphous, and ours are crystals."}], "members": [{"member": "coincidence interface of Pnma NiSi(010) with Ta-terminated WC-type TaN(0001)", "note": "The clean interface already has Si near a site of the crystal's Ni (1.1 Å from the plane). Sites here are named by their atoms in the clean cell. So a guest or vacancy in such an atom's place is really on the other sublattice, and its binding includes that antisite's removal, while the other element in its place restores the crystal's order.", "r²SCAN": 2.6, "PBEsol": 2.42, "RPBE": 2.34}, {"member": "coincidence interface of Pnma NiSi(010) with two sheets of graphene", "r²SCAN+rVV10": 1.88, "rev-vdW-DF2": 1.77, "RPBE+D4": 1.96}]}, {"quantity": "segregation energy of the lowest state, in eV (negative where it's bound)", "methods_and_checks": [{"for": ["coincidence interface of Pnma NiSi(010) with Ta-terminated WC-type TaN(0001)"], "about": "r²SCAN forms and saddles in the DFT code, from a learned potential's search, with the other methods as single points on those structures, scaled to their own lattices. They're at 0 K, with one defect in a small periodic cell. Each migration barrier counts from the lowest state in its own cell, so an interface that binds the mover can have a higher one than the crystal and still carry more. A migration barrier leaves out the cost of forming the defect. Antisites weren't sought beside a guest, while one of the host's own defects stands for any small group that was found with that atom less or more. Guests weren't tried inside the liner or cap. This sort missed its lab check, of activation energies along wires' interfaces. Differences between liners or caps were off by 0.39 eV, or 128% of their measured size. Real liners and caps are often amorphous, and ours are crystals."}, {"for": ["coincidence interface of Pnma NiSi(010) with two sheets of graphene"], "about": "r²SCAN+rVV10 forms and saddles in the DFT code, from a learned potential's search, with the other methods as single points on those structures, scaled to their own lattices. They're at 0 K, with one defect in a small periodic cell. Each migration barrier counts from the lowest state in its own cell, so an interface that binds the mover can have a higher one than the crystal and still carry more. A migration barrier leaves out the cost of forming the defect. Antisites weren't sought beside a guest, while one of the host's own defects stands for any small group that was found with that atom less or more. Guests weren't tried inside the liner or cap. This sort missed its lab check, of activation energies along wires' interfaces. Differences between liners or caps were off by 0.39 eV, or 128% of their measured size. Real liners and caps are often amorphous, and ours are crystals."}], "members": [{"member": "coincidence interface of Pnma NiSi(010) with Ta-terminated WC-type TaN(0001)", "note": "For O as an interstitial, in the perfect crystal: its lowest form also has Ni of the clean cell over 0.7 Å from any site, as when the guest pushes an atom aside or takes its place. Its routes don't pass that form, so its barriers assume equilibrium between the forms, and leaving it may take more. The clean interface already has Si near a site of the crystal's Ni (1.1 Å from the plane). Sites here are named by their atoms in the clean cell. So a guest or vacancy in such an atom's place is really on the other sublattice, and its binding includes that antisite's removal, while the other element in its place restores the crystal's order.", "r²SCAN": -3.15, "PBEsol": -3.05, "RPBE": -2.9}, {"member": "coincidence interface of Pnma NiSi(010) with two sheets of graphene", "note": "For O as an interstitial, in the perfect crystal: its lowest form also has Ni of the clean cell over 0.7 Å from any site, as when the guest pushes an atom aside or takes its place. Its routes don't pass that form, so its barriers assume equilibrium between the forms, and leaving it may take more.", "r²SCAN+rVV10": -3.52, "rev-vdW-DF2": -3.28, "RPBE+D4": -3.79}]}, {"quantity": "migration barrier in the easiest direction less the perfect crystal's, in eV", "methods_and_checks": [{"for": ["coincidence interface of Pnma NiSi(010) with Ta-terminated WC-type TaN(0001)"], "about": "r²SCAN forms and saddles in the DFT code, from a learned potential's search, with the other methods as single points on those structures, scaled to their own lattices. They're at 0 K, with one defect in a small periodic cell. Each migration barrier counts from the lowest state in its own cell, so an interface that binds the mover can have a higher one than the crystal and still carry more. A migration barrier leaves out the cost of forming the defect. Antisites weren't sought beside a guest, while one of the host's own defects stands for any small group that was found with that atom less or more. Guests weren't tried inside the liner or cap. This sort missed its lab check, of activation energies along wires' interfaces. Differences between liners or caps were off by 0.39 eV, or 128% of their measured size. Real liners and caps are often amorphous, and ours are crystals."}, {"for": ["coincidence interface of Pnma NiSi(010) with two sheets of graphene"], "about": "r²SCAN+rVV10 forms and saddles in the DFT code, from a learned potential's search, with the other methods as single points on those structures, scaled to their own lattices. They're at 0 K, with one defect in a small periodic cell. Each migration barrier counts from the lowest state in its own cell, so an interface that binds the mover can have a higher one than the crystal and still carry more. A migration barrier leaves out the cost of forming the defect. Antisites weren't sought beside a guest, while one of the host's own defects stands for any small group that was found with that atom less or more. Guests weren't tried inside the liner or cap. This sort missed its lab check, of activation energies along wires' interfaces. Differences between liners or caps were off by 0.39 eV, or 128% of their measured size. Real liners and caps are often amorphous, and ours are crystals."}], "members": [{"member": "coincidence interface of Pnma NiSi(010) with Ta-terminated WC-type TaN(0001)", "note": "For O as an interstitial, in the perfect crystal: its lowest form also has Ni of the clean cell over 0.7 Å from any site, as when the guest pushes an atom aside or takes its place. Its routes don't pass that form, so its barriers assume equilibrium between the forms, and leaving it may take more. The clean interface already has Si near a site of the crystal's Ni (1.1 Å from the plane). Sites here are named by their atoms in the clean cell. So a guest or vacancy in such an atom's place is really on the other sublattice, and its binding includes that antisite's removal, while the other element in its place restores the crystal's order.", "r²SCAN": 2.03, "PBEsol": 1.87, "RPBE": 1.84}, {"member": "coincidence interface of Pnma NiSi(010) with two sheets of graphene", "note": "For O as an interstitial, in the perfect crystal: its lowest form also has Ni of the clean cell over 0.7 Å from any site, as when the guest pushes an atom aside or takes its place. Its routes don't pass that form, so its barriers assume equilibrium between the forms, and leaving it may take more.", "r²SCAN+rVV10": 1.33, "rev-vdW-DF2": 1.28, "RPBE+D4": 1.58}]}, {"quantity": "activation energy of that mover's dilute flux in the easiest direction less the perfect crystal's, in eV (with the segregation energy counted)", "methods_and_checks": [{"for": ["coincidence interface of Pnma NiSi(010) with Ta-terminated WC-type TaN(0001)"], "about": "r²SCAN forms and saddles in the DFT code, from a learned potential's search, with the other methods as single points on those structures, scaled to their own lattices. They're at 0 K, with one defect in a small periodic cell. Each migration barrier counts from the lowest state in its own cell, so an interface that binds the mover can have a higher one than the crystal and still carry more. A migration barrier leaves out the cost of forming the defect. Antisites weren't sought beside a guest, while one of the host's own defects stands for any small group that was found with that atom less or more. Guests weren't tried inside the liner or cap. This sort missed its lab check, of activation energies along wires' interfaces. Differences between liners or caps were off by 0.39 eV, or 128% of their measured size. Real liners and caps are often amorphous, and ours are crystals."}, {"for": ["coincidence interface of Pnma NiSi(010) with two sheets of graphene"], "about": "r²SCAN+rVV10 forms and saddles in the DFT code, from a learned potential's search, with the other methods as single points on those structures, scaled to their own lattices. They're at 0 K, with one defect in a small periodic cell. Each migration barrier counts from the lowest state in its own cell, so an interface that binds the mover can have a higher one than the crystal and still carry more. A migration barrier leaves out the cost of forming the defect. Antisites weren't sought beside a guest, while one of the host's own defects stands for any small group that was found with that atom less or more. Guests weren't tried inside the liner or cap. This sort missed its lab check, of activation energies along wires' interfaces. Differences between liners or caps were off by 0.39 eV, or 128% of their measured size. Real liners and caps are often amorphous, and ours are crystals."}], "members": [{"member": "coincidence interface of Pnma NiSi(010) with Ta-terminated WC-type TaN(0001)", "note": "For O as an interstitial, in the perfect crystal: its lowest form also has Ni of the clean cell over 0.7 Å from any site, as when the guest pushes an atom aside or takes its place. Its routes don't pass that form, so its barriers assume equilibrium between the forms, and leaving it may take more. The clean interface already has Si near a site of the crystal's Ni (1.1 Å from the plane). Sites here are named by their atoms in the clean cell. So a guest or vacancy in such an atom's place is really on the other sublattice, and its binding includes that antisite's removal, while the other element in its place restores the crystal's order.", "r²SCAN": -1.12, "PBEsol": -1.19, "RPBE": -1.06}, {"member": "coincidence interface of Pnma NiSi(010) with two sheets of graphene", "note": "For O as an interstitial, in the perfect crystal: its lowest form also has Ni of the clean cell over 0.7 Å from any site, as when the guest pushes an atom aside or takes its place. Its routes don't pass that form, so its barriers assume equilibrium between the forms, and leaving it may take more.", "r²SCAN+rVV10": -2.19, "rev-vdW-DF2": -2.0, "RPBE+D4": -2.21}]}]}